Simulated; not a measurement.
{"material": "Immm Li₂PdO₂(001) on P-3m1 BaMg₂Bi₂(10-11)", "family": "junctions of semiconductors and insulators", "design": {"substrate": "BaMg2Bi2", "film": "Li2PdO2", "fit": 1}, "method": "One abrupt interface between two stoichiometric slabs in vacuum, at 0 K, with the film strained to the substrate. Indices are on the axes of each space group's standard setting. Each crystal was relaxed beforehand in r²SCAN+rVV10 in VASP. The learned potential PET-MAD ranked its faces and endings, and with D3 chose the arrangement, and but for magnetic metals and some other magnets set the film's thinning and inner displacements and each slab's far face, which DFT holds as they are. r²SCAN+rVV10 in our DFT code (PAW, 480 eV, dipole correction) relaxed up to 6 Å on each side of the interface, and the same atoms of each slab alone, for up to three pairs of endings. The values are those of the pair with the highest work of separation less the cost of its two cuts, which is the potential's less what the bare slabs gain in DFT. Band edges are those of the unstrained bulk crystals in HSE06, plus any spin–orbit shift, lined up by the atoms' potentials in each slab's middle, and followed to the interface along any field there. The spin–orbit shifts of BaMg₂Bi₂ are HSE06's own, on that build. They're how far the whole zone's edges move, against the mean potential, when the coupling is turned on. The spin–orbit shifts of Li₂PdO₂ are from r²SCAN in VASP.", "check_against_measurements": {"summary": "The valence offsets were compared with published measurements on 103 pairs, whatever face was measured, and the conduction offsets on 40, many of them derived from measured gaps. They were 0.91 and 0.93 eV off (root mean square). Half of the valence offsets were within 0.38 eV, but 19 missed by over 1 eV, and the worst by 3.9 eV. Sorted afterwards, those with a face that is said to be made neutral by a partly filled plane, or with a warning of a field, did no better than predicting no change, and those with a gap of over 6 eV were about 1.2 eV off. The work and the dipole are unchecked. About a fifth of the library was added after this comparison: most of its magnets, ordered alloys and semimetals, every crystal of over 24 atoms, and those with Pr, Nd or a noble gas.", "properties": {"valence offset": {"bar": "missed, with a mean error in a change of 0.92 eV, against a bar of 0.35 and 1.76 for predicting no change", "least_change_taken_as_resolved": "0.95 eV"}, "conduction offset": {"bar": "missed, with a mean error in a change of 0.70 eV, against a bar of 0.35 and 1.42 for predicting no change", "least_change_taken_as_resolved": "0.95 eV"}}}, "known_limit": "Our DFT code often warns that a k-mesh, which is shifted off Γ, lacks the crystal's symmetry. For 107 bulk crystals with that warning, the HSE06 gaps were within 0.1 eV of VASP's. Its effect on the slabs is untested.", "warnings": ["Nothing tests how far the two crystals would react in time, or whether this interface could be grown. Other faces, endings or oxygen contents can give very different values."], "caution": "Some of these results are doubtful; see the notes after them.", "substrate": {"formula": "BaMg2Bi2", "space_group": "P-3m1", "lattice_lengths_A": [4.86, 4.86, 8.248], "face": "(10-11)", "cells_in_the_ending": 1, "outer_planes_before_relaxing": "Mg, BaBi at 1.0 Å, Bi at 1.3 Å, Mg at 2.2 Å", "on_the_relaxed_bare_face": "each element's outermost atom lies at a depth of 0.0 Å for Mg, 0.3 Å for Bi and 0.6 Å for Ba", "hse06_gap_eV": 0.49, "r2scan_rvv10_gap_without_spin_orbit_coupling_eV": 1.05, "spin_orbit_coupling_included": true, "bare_ionisation_energy_eV": 3.27, "bare_electron_affinity_eV": 2.78}, "film": {"formula": "Li2PdO2", "space_group": "Immm", "lattice_lengths_A": [2.988, 3.732, 9.159], "face": "(001)", "cells_in_the_ending": 1, "outer_planes_before_relaxing": "Li, O at 0.4 Å, Pd at 1.8 Å", "on_the_relaxed_bare_face": "each element's outermost atom lies at a depth of 0.0 Å for Li, 0.1 Å for O and 1.5 Å for Pd", "note": "The lattice lengths are the unstrained crystal's, and the bare levels the strained film's.", "hse06_gap_eV": 3.21, "r2scan_rvv10_gap_without_spin_orbit_coupling_eV": 1.61, "spin_orbit_coupling_included": true, "bare_ionisation_energy_eV": 5.17, "bare_electron_affinity_eV": 1.97}, "fit": "4 cells of Li₂PdO₂(001) on 1 of BaMg₂Bi₂(10-11), with [1-10] along [1-210], in 45.0 Å² and 130 atoms; the film is strained by +2.5% and −1.6% in the plane and +0.2% along its normal", "values": {"valence_offset_eV": -3.05, "conduction_offset_eV": -0.33, "work_of_separation_J_per_m2": 0.72, "shortest_distance_across_A": 2.03, "interface_dipole_eV": -1.14, "alignment": "staggered (type II), with the lower conduction edge in Li₂PdO₂ and the higher valence edge in BaMg₂Bi₂"}, "standard_errors": {"valence_offset_eV": 0.2, "conduction_offset_eV": 0.2, "interface_dipole_eV": 0.2}, "definitions": {"valence_offset_eV": "The film's valence edge less the substrate's.", "conduction_offset_eV": "The film's conduction edge less the substrate's.", "work_of_separation_J_per_m2": "The energy to part the interface into two relaxed slabs, with the film still strained.", "shortest_distance_across_A": "The shortest distance between an atom of the substrate and one of the film.", "interface_dipole_eV": "How far joining raises the film's levels against the substrate's, from where a common vacuum level puts them.", "standard_errors": "Rough allowances for tied endings, a field in a slab, charge in r²SCAN's bands or a semimetal's gap on the k-mesh. They aren't statistical, and leave out the method's own error."}, "search": ["the learned potential PET-MAD, with D3's dispersion, relaxed 32 placings, and has a work of separation of 0.94 J/m² for this one", "BaMg₂Bi₂ ends, before relaxing and in one cell of its face, in Mg, BaBi at 1.0 Å, Bi at 1.3 Å, Mg at 2.2 Å", "Li₂PdO₂ ends, before relaxing and in one cell of its face, in Li, O at 0.4 Å, Pd at 1.8 Å"], "other_endings": [], "bonding": "shortest distance across 2.03 Å (O–Mg, the film's atom first); contacts within 1.17 times their covalent radii and 0.7 Å of both atoms' shortest: O–Mg 2.2 per nm² at 2.03 Å, Li–Bi 4.4 per nm² at 2.88 Å, O–Ba 2.2 per nm² at 3.02 Å, Li–Ba 2.2 per nm² at 3.26 Å", "structure": {"cell_A": [[4.86, 0.0, 0.0], [-2.43, 9.26, 0.0], [0.0, 0.0, 57.6]], "symbols": "Mg Bi Ba Bi Mg Mg Bi Ba Bi Mg Mg Bi Ba Bi Mg Mg Bi Ba Bi Mg Mg Bi Ba Bi Mg Mg Bi Ba Bi Mg Li O Pd O Li Li O Pd O Li Li O Pd O Li Li O Pd O Li Li O Pd O Li Li O Pd O Li Li O Pd O Li Li O Pd O Li Li O Pd O Li Li O Pd O Li Li O Pd O Li Li O Pd O Li Li O Pd O Li Li O Pd O Li Li O Pd O Li Li O Pd O Li Li O Pd O Li Li O Pd O Li Li O Pd O Li Li O Pd O Li", "substrate_atoms": 30, "positions_from_the_learned_potential_A": [[2.43, 4.9, 7.02], [-0.0, 6.36, 7.31], [2.43, 8.95, 7.6], [2.43, 2.22, 7.84], [-0.0, 3.63, 8.74], [0.0, 6.78, 10.25], [2.43, 8.27, 11.1], [2.43, 1.61, 11.38], [-0.0, 4.19, 11.64], [2.43, 5.66, 12.47], [2.43, 8.73, 14.05], [2.43, 0.94, 14.88], [-0.0, 3.52, 15.13], [2.43, 6.1, 15.39], [0.0, 7.57, 16.22], [2.43, 1.38, 17.8], [0.0, 2.85, 18.62], [2.43, 5.43, 18.88], [-0.0, 8.02, 19.14], [0.0, 0.22, 19.96], [-0.0, 3.3, 21.55], [2.43, 4.76, 22.37], [-0.0, 7.34, 22.74], [0.01, 0.65, 22.9], [2.45, 2.12, 23.67], [2.4, 5.15, 25.3], [-0.03, 6.55, 26.19], [2.3, 9.06, 26.81], [2.37, 2.49, 26.54], [-0.08, 3.89, 27.33], [-0.29, 7.14, 50.58], [3.05, 5.98, 50.48], [-0.9, 4.82, 49.11], [1.23, 8.29, 47.69], [-0.29, 7.13, 47.25], [-0.9, 4.82, 46.35], [0.62, 5.97, 45.91], [-0.29, 7.13, 44.52], [0.62, 5.97, 43.11], [2.14, 7.13, 42.68], [-0.29, 7.13, 41.76], [3.05, 5.98, 41.33], [-0.9, 4.82, 39.93], [1.23, 8.29, 38.53], [-0.29, 7.13, 38.1], [2.14, 7.13, 37.17], [-1.2, 8.29, 36.74], [-0.29, 7.13, 35.34], [0.62, 5.98, 33.94], [2.15, 7.13, 33.53], [-0.27, 7.14, 32.62], [3.06, 5.97, 32.15], [-0.84, 4.88, 30.73], [1.38, 8.42, 29.35], [-0.1, 7.16, 29.04], [0.32, 0.2, 50.58], [1.23, 8.3, 50.48], [2.14, 7.14, 49.11], [1.83, 1.35, 47.69], [0.31, 0.19, 47.25], [2.14, 7.13, 46.35], [-1.2, 8.29, 45.91], [0.32, 0.19, 44.52], [-1.21, 8.29, 43.11], [2.74, 0.19, 42.68], [0.31, 0.19, 41.76], [1.23, 8.29, 41.33], [2.14, 7.13, 39.93], [1.83, 1.34, 38.53], [0.31, 0.19, 38.1], [2.74, 0.19, 37.17], [4.26, 1.35, 36.74], [0.32, 0.19, 35.34], [-1.2, 8.29, 33.94], [2.75, 0.18, 33.54], [0.3, 0.18, 32.71], [1.26, 8.3, 32.17], [2.2, 7.17, 30.75], [1.8, 1.29, 29.42], [0.38, 0.22, 29.92], [3.36, 2.51, 50.58], [1.84, 1.35, 50.48], [2.75, 0.19, 49.11], [0.01, 3.66, 47.69], [3.35, 2.5, 47.25], [2.74, 0.19, 46.35], [4.26, 1.34, 45.91], [3.35, 2.5, 44.52], [4.26, 1.34, 43.11], [0.92, 2.5, 42.68], [3.35, 2.5, 41.76], [1.83, 1.35, 41.33], [2.75, 0.19, 39.93], [0.01, 3.66, 38.53], [3.35, 2.5, 38.1], [0.92, 2.5, 37.17], [2.44, 3.66, 36.74], [3.35, 2.5, 35.34], [4.26, 1.35, 33.94], [0.91, 2.52, 33.52], [3.34, 2.51, 32.62], [1.77, 1.32, 32.14], [2.78, 0.2, 30.77], [0.12, 3.77, 29.31], [3.28, 2.45, 29.29], [1.54, 4.83, 50.58], [0.02, 3.67, 50.48], [0.92, 2.51, 49.11], [3.05, 5.98, 47.69], [1.53, 4.82, 47.25], [0.92, 2.5, 46.35], [2.44, 3.66, 45.91], [1.53, 4.82, 44.52], [2.44, 3.66, 43.11], [-0.9, 4.82, 42.68], [1.53, 4.82, 41.76], [0.01, 3.66, 41.33], [0.92, 2.5, 39.93], [3.05, 5.97, 38.53], [1.53, 4.82, 38.1], [-0.9, 4.82, 37.17], [0.62, 5.98, 36.74], [1.53, 4.82, 35.34], [2.44, 3.66, 33.93], [-0.9, 4.82, 33.51], [1.54, 4.83, 32.63], [0.02, 3.68, 32.14], [0.94, 2.53, 30.74], [3.19, 6.1, 29.39], [1.76, 4.92, 29.19]], "relaxed_positions_A": [[2.43, 4.9, 7.02], [-0.0, 6.36, 7.31], [2.43, 8.95, 7.6], [2.43, 2.22, 7.84], [-0.0, 3.63, 8.74], [0.0, 6.78, 10.25], [2.43, 8.27, 11.1], [2.43, 1.61, 11.38], [0.0, 4.19, 11.64], [2.43, 5.66, 12.47], [2.43, 8.73, 14.05], [2.43, 0.94, 14.88], [0.0, 3.52, 15.13], [2.43, 6.1, 15.39], [0.0, 7.57, 16.22], [2.43, 1.38, 17.8], [0.0, 2.85, 18.62], [2.43, 5.43, 18.88], [0.0, 8.02, 19.14], [0.0, 0.22, 19.96], [0.0, 3.3, 21.55], [2.43, 4.76, 22.37], [-0.0, 7.34, 22.66], [0.0, 0.64, 22.94], [2.44, 2.11, 23.66], [2.39, 5.17, 25.26], [-0.04, 6.57, 26.18], [2.28, 9.1, 26.6], [2.33, 2.51, 26.55], [-0.12, 3.89, 27.3], [-0.27, 7.16, 50.62], [3.07, 6.01, 50.52], [-0.88, 4.84, 49.15], [1.24, 8.31, 47.73], [-0.28, 7.16, 47.29], [-0.89, 4.84, 46.39], [0.63, 6.0, 45.95], [-0.28, 7.16, 44.56], [0.63, 6.0, 43.15], [2.15, 7.16, 42.72], [-0.28, 7.16, 41.8], [3.06, 6.0, 41.37], [-0.88, 4.84, 39.97], [1.24, 8.31, 38.57], [-0.28, 7.16, 38.14], [2.15, 7.16, 37.22], [-1.19, 8.31, 36.78], [-0.28, 7.16, 35.38], [0.64, 6.0, 33.98], [2.16, 7.15, 33.55], [-0.26, 7.16, 32.63], [3.08, 5.99, 32.19], [-0.84, 4.89, 30.75], [1.35, 8.4, 29.39], [-0.13, 7.18, 28.99], [0.34, 0.22, 50.62], [1.25, 8.32, 50.52], [2.16, 7.16, 49.15], [1.85, 1.37, 47.73], [0.33, 0.21, 47.29], [2.15, 7.15, 46.39], [-1.19, 8.31, 45.95], [0.33, 0.21, 44.56], [-1.19, 8.31, 43.15], [2.76, 0.21, 42.72], [0.33, 0.21, 41.8], [1.24, 8.31, 41.37], [2.15, 7.16, 39.97], [1.85, 1.37, 38.57], [0.33, 0.21, 38.14], [2.76, 0.21, 37.22], [4.28, 1.37, 36.78], [0.33, 0.21, 35.38], [-1.18, 8.31, 33.99], [2.77, 0.2, 33.56], [0.32, 0.2, 32.71], [1.27, 8.32, 32.23], [2.2, 7.18, 30.78], [1.82, 1.3, 29.45], [0.38, 0.21, 29.79], [3.37, 2.53, 50.62], [1.86, 1.38, 50.52], [2.76, 0.21, 49.15], [0.03, 3.68, 47.73], [3.37, 2.53, 47.29], [2.76, 0.21, 46.39], [4.28, 1.37, 45.95], [3.37, 2.53, 44.56], [4.28, 1.37, 43.15], [0.94, 2.53, 42.72], [3.37, 2.53, 41.8], [1.85, 1.37, 41.37], [2.76, 0.21, 39.97], [0.03, 3.68, 38.57], [3.37, 2.53, 38.14], [0.94, 2.53, 37.22], [2.46, 3.68, 36.78], [3.37, 2.53, 35.38], [4.27, 1.37, 33.98], [0.92, 2.54, 33.54], [3.36, 2.53, 32.63], [1.8, 1.37, 32.18], [2.78, 0.21, 30.81], [0.08, 3.76, 29.32], [3.3, 2.47, 29.27], [1.55, 4.85, 50.62], [0.03, 3.69, 50.52], [0.94, 2.53, 49.15], [3.06, 6.0, 47.73], [1.54, 4.84, 47.29], [0.94, 2.52, 46.39], [2.46, 3.68, 45.95], [1.55, 4.84, 44.56], [2.46, 3.68, 43.15], [-0.89, 4.84, 42.72], [1.55, 4.84, 41.8], [0.03, 3.68, 41.37], [0.94, 2.53, 39.97], [3.06, 6.0, 38.57], [1.55, 4.84, 38.14], [-0.89, 4.84, 37.22], [0.63, 6.0, 36.78], [1.55, 4.84, 35.38], [2.46, 3.68, 33.98], [-0.88, 4.84, 33.53], [1.55, 4.85, 32.63], [0.03, 3.7, 32.17], [0.94, 2.55, 30.76], [3.17, 6.11, 29.41], [1.76, 4.95, 29.01]], "largest_force_eV_per_A": 0.036}, "notes_on_the_results": {"warnings": ["In r²SCAN's narrower gaps the two crystals' bands overlap, so charge that passes between them may make the offsets too small.", "The comparison with measurements had no search of the whole zone, and took every spin–orbit shift from r²SCAN, so it doesn't test how the edges of BaMg₂Bi₂ and Li₂PdO₂ are found here."]}, "run_times": ["structure search with the learned potential PET-MAD and D3 (130 atoms): 213 s on 16 vCPUs (AMD EPYC).", "r²SCAN+rVV10 potentials and edges of a bulk crystal in our DFT code, 2 runs (5 atoms): 4 to 11 s each on 16 vCPUs (AMD EPYC, Intel Xeon).", "HSE06 band edges of a bulk crystal in our DFT code, 2 runs (5 atoms): 6 to 9 s each on 16 vCPUs (AMD EPYC).", "r²SCAN+rVV10 relaxation of a slab in our DFT code, 3 runs (30 to 130 atoms): 44 to 437 s each on 16 vCPUs (Intel Xeon).", "r²SCAN+rVV10 single point of a slab in our DFT code, 3 runs (30 to 130 atoms): 31 to 195 s each on 16 vCPUs (AMD EPYC, Intel Xeon).", "HSE06 band edges of BaMg₂Bi₂, at listed points and over the zone, in our DFT code (5 atoms): 14 s on 16 vCPUs (Intel Xeon).", "HSE06 band edges of BaMg₂Bi₂ over the zone, without and with spin–orbit coupling, each started from r²SCAN, in our DFT code (5 atoms): 392 s on 16 vCPUs (Intel Xeon).", "HSE06 band edges of Li₂PdO₂, at listed points and over the zone, in our DFT code (5 atoms): 8 s on 16 vCPUs (Intel Xeon)."]}